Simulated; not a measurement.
{"property": "how strain changes a point defect's energies", "host": "zinc-blende GaAs", "formula": "GaAs", "defect": "C on a site of As paired with Sn on a site of Ga", "symbol": "C_As–Sn_Ga", "method": "Plane-wave PAW DFT, in a supercell of 256 sites with one k-point away from Γ, Gaussian smearing of 0.01 eV and no symmetry, at 0 K and without vibrations, dispersion or spin–orbit coupling. Each charge starts from its own lowest site, structure and spin, which a search of many sites, rebonded shapes and random moves had found in r²SCAN and HSE06, without strain and with an older build. HSE06 relaxed the atoms to 0.005 eV/Å without strain, and to 0.01 at each strain of the series. DD-r²SCAN and r²SCAN each moved the atoms again, without strain. Each method has its own lattice and elastic constants, and its cutoff's middle is 390 eV in HSE06, 450 eV in DD-r²SCAN and 450 eV in r²SCAN. DD-r²SCAN is a dielectric-dependent global hybrid on r²SCAN, whose 8.6% of exact exchange is the inverse of r²SCAN's optical permittivity. G₀W₀ gives only the slope of the host's gap, on r²SCAN's orbitals and lattice and among 6×6×6 k-points, and warned that its gap or screening isn't converged. Each relaxed cell was searched for lower electronic states. A strained one starts from the unstrained structure and magnetic order, so another form may come lower under strain. Dipoles come from the stress less the perfect supercell's, averaged over the defect's own symmetry.", "known_error": "Against measurements, and as a share of their mean size, HSE06 missed the volumes of 12 dopants in Si, Ge, GaAs and diamond by 20% on average, the pressure shifts of 16 levels in Si, Ge, GaAs and InP by 19%, and the traceless dipoles of 6 defects in Si and diamond by 26%, with every clear sign right. Most of those levels' shifts are largely the band's own. No other host was checked, and so no oxide or nitride.", "definitions": "Strain and stress are positive in tension. The conventional cell's a lies along x and its b in the plane of x and y, and tensors are listed as xx, yy, zz, yz, xz and xy. The elastic dipole is minus the formation energy's slope in the strain, with the atoms' chemical potentials fixed. The relaxation volume is that energy's slope in the pressure, where 1 Å³ is 6.24 meV/GPa. It's the crystal's change of volume at a fixed number of sites. An atom's listed neighbours are only its nearest, and may leave out bonds that are over about a tenth longer. Under biaxial strain the crystal is a film on the named plane with a free face, and under uniaxial stress a bar along the named direction with free sides, both by linear elasticity. Slopes are for the printed orientation under each equivalent plane or direction. The series takes at each sign the one that lowers the energy most, as if the defect could turn.", "notes": [], "host_crystal": {"space_group": "F-43m", "a_b_c_Å": {"HSE06": [5.684, 5.684, 5.684], "DD-r²SCAN": [5.658, 5.658, 5.658], "r²SCAN": [5.668, 5.668, 5.668]}, "volume_per_atom_Å3": {"HSE06": 22.95, "DD-r²SCAN": 22.64, "r²SCAN": 22.76}, "bulk_modulus_GPa": {"HSE06": 72, "DD-r²SCAN": 75, "r²SCAN": 72}, "elastic_constants_in_HSE06_GPa": {"C11": 117, "C12": 50, "C44": 60}, "band_gap_eV": {"HSE06": 1.28, "DD-r²SCAN": 1.4, "r²SCAN": 0.96}, "gap_under_pressure_meV_per_GPa": {"HSE06": 117.0, "DD-r²SCAN": 113.9, "r²SCAN": 110.7, "G₀W₀": 123.9}}, "states": [{"charge": 0, "net_spin_μB": 0, "structure_in_HSE06": {"point_group_within_0.04_Å": "3m", "in_words": "One Sn has 1 C at 2.20 Å and 3 As at 2.64 Å, and lies 0.34 Å from a site of Ga, which in the perfect crystal has 4 neighbours at a mean 2.46 Å. One C has 3 Ga at 2.06 Å and 1 Sn at 2.20 Å, and lies on a site of As, which in the perfect crystal has 4 neighbours at a mean 2.46 Å. The host's other largest moves are Ga by 0.37 Å, Ga by 0.37 Å and Ga by 0.37 Å.", "nearest_atoms_Å": ["C -0.64 -0.64 -0.64", "Sn 0.64 0.64 0.64", "Ga -1.81 -1.81 0.59", "Ga 0.59 -1.81 -1.81", "Ga -1.81 0.59 -1.81", "As 2.27 2.27 -0.65", "As 2.27 -0.65 2.27", "As -0.65 2.27 2.27"]}, "Bader_charges_and_volumes_in_HSE06": "Sn +1.05 e and 22.2 Å³; C -1.45 e and 17.3 Å³; the perfect host's As -0.82 e and 29.4 Å³; the perfect host's Ga +0.82 e and 16.5 Å³", "elastic_dipole_eV": {"HSE06": [-7.9, -7.9, -7.9, 0.3, 0.3, 0.3], "DD-r²SCAN": [-7.6, -7.6, -7.6, 0.3, 0.3, 0.3], "r²SCAN": [-7.3, -7.3, -7.3, 0.3, 0.3, 0.3]}, "relaxation_volume_Å3": {"HSE06": -17.6, "DD-r²SCAN": -16.2, "r²SCAN": -16.2}, "slopes_of_the_formation_energy": {"meV_per_%_of_biaxial_strain": {"(0 0 1), (0 1 0), (1 0 0)": {"HSE06": 91, "DD-r²SCAN": 87, "r²SCAN": 84}}, "meV_per_%_of_strain_under_uniaxial_stress": {"[1 1 0], [0 1 1], [1 0 1]": {"HSE06": 42, "DD-r²SCAN": 39, "r²SCAN": 38}, "[1 -1 0], [1 0 -1], [0 1 -1]": {"HSE06": 48, "DD-r²SCAN": 46, "r²SCAN": 44}}}}], "agreement_of_the_methods": "Each of the defect's volumes and slopes has 3 methods. Of the 4 that aren't close to zero, they agree on every sign, and their range is a median 8% of the largest size.", "series_in_HSE06": {"hydrostatic_pressure": {"volume_change_%": [-1.5, 0.0, 1.5], "pressure_GPa": [1.12, 0.0, -1.04], "band_gap_eV": [1.413, 1.285, 1.158], "charge_0": {"change_in_formation_energy_meV": [-121, 0, 116], "mean_distance_from_Sn_to_its_1_nearest_C_Å": [2.19, 2.2, 2.209], "mean_distance_from_C_to_its_3_nearest_Ga_Å": [2.052, 2.061, 2.07]}}, "biaxial_strain_on_(0 0 1)_unless_another_is_named": {"strain_%": [-2.0, -1.0, 0.0, 1.0, 2.0], "stress_GPa": [-2.67, -1.29, 0.0, 1.2, 2.32], "volume_change_per_unit_strain": 1.15, "band_gap_eV": [1.392, 1.342, 1.285, 1.114, 0.947], "charge_0": {"change_in_formation_energy_meV": [-188, -92, 0, 90, 176], "mean_distance_from_Sn_to_its_1_nearest_C_Å": [2.184, 2.192, 2.2, 2.207, 2.215], "mean_distance_from_C_to_its_3_nearest_Ga_Å": [2.046, 2.054, 2.061, 2.069, 2.076]}}, "uniaxial_stress_along_[1 1 0]_unless_another_is_named": {"strain_%": [-1.0, 0.0, 1.0], "stress_GPa": [-1.25, 0.0, 1.19], "volume_change_per_unit_strain": 0.56, "band_gap_eV": [1.27, 1.285, 1.2], "charge_0": {"direction": ["[1 -1 0]", null, "[1 1 0]"], "change_in_formation_energy_meV": [-48, 0, 41], "mean_distance_from_Sn_to_its_1_nearest_C_Å": [2.198, 2.2, 2.206], "mean_distance_from_C_to_its_3_nearest_Ga_Å": [2.057, 2.061, 2.064]}}}, "run_times": ["HSE06 relaxation and search for lower states of the perfect supercell, in the DFT code (256 atoms): 90 s on one H200.", "HSE06 relaxation and search for lower states, in the DFT code (256 atoms): 91 s on one H100.", "HSE06 relaxations and searches for lower states under strain of the perfect supercell, in the DFT code, 4 runs (256 atoms): 169 to 311 s each on one H200.", "HSE06 relaxations and searches for lower states under strain, in the DFT code (256 atoms): 640 s on one H100.", "DD-r²SCAN relaxation and search for lower states of the perfect supercell, in the DFT code (256 atoms): 122 s on one H200.", "DD-r²SCAN relaxation and search for lower states, in the DFT code (256 atoms): 114 s on one H100.", "r²SCAN relaxation and search for lower states of the perfect supercell, in the DFT code (256 atoms): 281 s on 32 vCPUs (AMD EPYC).", "r²SCAN relaxation and search for lower states, in the DFT code (256 atoms): 482 s on 32 vCPUs (AMD EPYC 9755)."]}